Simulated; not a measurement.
{"formula": "NbRuTe4", "space_group": "Pmn2_1", "property": "plasma frequency and Fermi velocity", "method": {"name": "r²SCAN+rVV10", "program": "The DFT code and BoltzTraP2 26.3.1", "known_error": "In our tests on 28 metals, its plasma frequencies missed the measured ones by 13% in the median and were mostly too high, most of all in the magnets Fe and FeSn, at 1.7 and 2.6 times the measured."}, "notes": ["BoltzTraP2 interpolated the bands from 1098 irreducible k-points. The sums over the Fermi surface are at 300 K, without spin–orbit coupling. The plasma frequency is Drude's, unscreened. All electrons are taken to have one mean free path λ, which isn't calculated. Correlations that make electrons heavier are left out."], "values": {"plasma_frequency_eV": 1.78, "rms_fermi_velocity_1e5_m_per_s": 2.56, "resistivity_times_mean_free_path_1e-16_ohm_m2": 45.0, "lowest_plasma_frequency_eV": 1.01, "highest_plasma_frequency_eV": 2.7, "resistivity_times_mean_free_path_along_best_axis_1e-16_ohm_m2": 20.8, "resistivity_times_mean_free_path_along_worst_axis_1e-16_ohm_m2": 129}, "structure": {"cell": {"a": 3.746, "b": 12.55, "c": 13.218}, "sites": [["Ru", "2a", 0, 0.0365, 0], ["Ru", "2a", 0, 0.2663, 0.4851], ["Nb", "2a", 0, 0.5523, 0.002], ["Nb", "2a", 0, 0.78, 0.4869], ["Te", "2a", 0, 0.0722, 0.3942], ["Te", "2a", 0, 0.1689, 0.8424], ["Te", "2a", 0, 0.344, 0.1039], ["Te", "2a", 0, 0.3962, 0.6463], ["Te", "2a", 0, 0.5719, 0.3893], ["Te", "2a", 0, 0.6908, 0.8474], ["Te", "2a", 0, 0.8424, 0.0892], ["Te", "2a", 0, 0.922, 0.6375]], "relaxed_in": "r²SCAN+rVV10", "starting_structure": "a guess, made by putting other elements into another crystal's structure, and relaxing or resizing it with learned potentials"}, "ground_state": {"method": "r²SCAN+rVV10", "program": "dft", "energy_above_hull_meV_per_atom": 39, "magnetic_order": "none"}, "notes_on_the_results": {"notes": ["The plasma frequency is 2.70 eV along a, 1.09 along b and 1.01 along c, with a root mean square of 1.78. On their own k-mesh, these sums have 0.48 states per eV and atom at the Fermi level.", "The resistivity times λ is 20.8 × 10⁻¹⁶ Ω m² along a, 92.2 along b and 129 along c, with a harmonic mean of 45.0."]}, "run_times": {"this_property": ["r²SCAN+rVV10 single point with band energies, 10 runs (24 atoms, 108 k-points): from 68 s (bands at 76 k-points) to 9.1 min (bands at 549 k-points) on 16 vCPUs (Intel Xeon), summing to 56 min.", "BoltzTraP2, band interpolation and Boltzmann transport, 5 runs (24 atoms, 10 bands): from 2 s (32 irreducible k-points) to 11 s (1,098 irreducible k-points) on 4 vCPUs (AMD EPYC), summing to 24 s.", "Together these used 15 vCPU-hours."]}}